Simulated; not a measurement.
{"formula": "SrPmAl3O7", "space_group": "Cmm2", "property": "refractive index and optical absorption", "method": {"name": "r²SCAN by independent particles, moved to HSE06's gap, without excitons, local fields, phonons or spin–orbit coupling", "program": "our DFT code", "known_error": "We have no test with 4f electrons held in the core, and in our tests on 54 other crystals with direct gaps over 1.2 eV, it missed the refractive index measured below the gap by 3% on average."}, "notes": ["The 4f electrons of Pm are held in the core, so every transition from or to them is missing, and the real crystal can absorb light below these onsets.", "The remaining notes are on the crystal's structure and ground state.", "Pm is calculated as trivalent, with its 4f electrons held in the core, so their moment and levels are left out. Its PAW file is pslibrary's, regenerated with an added f projector that was set by agreement with VASP.", "The gap in r²SCAN is usually too narrow, but the 4f levels that are left out, above all Pr's and Tb's, can really lie inside a wide gap, and make the real one narrower still."], "structure": {"cell": {"a": 11.063, "b": 11.105, "c": 5.171}, "sites": [["Sr", "4e", 0, 0.1608, 0], ["Pm", "4d", 0.3386, 0, 0.0217], ["Al", "4c", 0.25, 0.25, 0.506], ["Al", "4d", 0.1461, 0, 0.4703], ["Al", "4e", 0, 0.3586, 0.549], ["O", "2a", 0, 0, 0.3504], ["O", "2b", 0, 0.5, 0.702], ["O", "4d", 0.1544, 0, 0.8033], ["O", "4e", 0, 0.3702, 0.2136], ["O", "8f", 0.1262, 0.2919, 0.6972], ["O", "8f", 0.2167, 0.1231, 0.3115]], "relaxed_in": "r²SCAN", "starting_structure": "a guess, made by putting other elements into another crystal's structure, and relaxing or resizing it with learned potentials"}, "values": {"refractive_index_at_long_wavelengths": 1.72, "electronic_permittivity": 2.96, "refractive_index_at_589_nm": 1.74, "refractive_index_at_589_nm_by_polarisation": {"along a": 1.76, "along b": 1.72, "along c": 1.73}, "birefringence_at_long_wavelengths": 0.032, "birefringence_at_589_nm": 0.034, "abbe_number": 55, "onset_of_direct_absorption_at_1_per_μm_eV": 6.26, "onset_above_band_gap_eV": 0.3, "onset_of_direct_absorption_at_10_per_μm_eV": 7.04, "direct_absorption_at_589_nm_per_μm": 0, "efficiency_of_an_ideal_solar_cell_0.5_μm_thick_by_direct_absorption_percent": 0.0}, "ground_state": {"method": "r²SCAN", "program": "our DFT code", "energy_above_hull_meV_per_atom": 7, "magnetic_order_without_4f_moments": "none"}, "notes_on_the_results": {"notes": ["Every transition is moved up by 1.01 eV, which makes the least direct gap 6.21 eV, as in HSE06. The band gap in HSE06 is 5.97 eV, and without phonons nothing is absorbed between the two.", "The transition across r²SCAN's least direct gap, at Γ, is allowed: its Kane energy 2|p|²/m is 1.67 eV, as a mean over polarisations (0.00 along a, 5.0 along b and 0.00 along c). Another strong transition lies only 0.09 eV higher, and isn't counted.", "Some polarisation reaches 1 per μm at 6.21 eV, and at 6.57 eV all of them do, a spread of 0.36 eV. By axis, it is first reached at 6.29 eV along a, 6.21 eV along b and 6.57 eV along c.", "Up to 13 eV, the mean ε₂, smoothed by 0.1 eV, has a peak of 4.0 at 9.9 eV.", "The onsets share the error of HSE06's gap. In our tests on crystals other than halides to which it gave 4 to 6 eV, HSE06 missed 14 measured band gaps by 0.4 eV on average, nearly always too narrow, and 28 edges of absorption by as much, either way."]}, "run_times": {"this_property": ["Our DFT code, HSE06 single point with band energies (24 atoms, 16 k-points, bands at 1 k-point): 71 s on 16 vCPUs (Intel Xeon).", "Our DFT code, r²SCAN single point with independent-particle optics (24 atoms, 48 k-points, 12-point k-mesh for the optics, 162 bands, k·p interpolation between the k-points): 2.5 min on 4 vCPUs (Intel Xeon).", "Our DFT code, r²SCAN single point with independent-particle optics (24 atoms, 48 k-points, 1 k-point for the optics, 65 empty bands): 59 s on 4 vCPUs (Intel Xeon).", "Together these used 33 vCPU-minutes."]}}